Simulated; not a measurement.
{"property": "segregation of a dopant, solute or vacancy to a planar fault", "host": "ZnTe", "host_structure": "zinc-blende", "fault": "intrinsic stacking fault on (1 1 1)", "guest": "interstitial Li, at a charge of +1", "series": ["Interstitials at the intrinsic stacking fault on (1 1 1) in zinc-blende ZnTe"], "definition": "A segregation energy is that of the cell with the guest at a site, less that with it at the reference, 12.8 Å from the fault's middle. A negative one means that the fault binds the guest. The cell has a uniform background of opposite charge, and no free carriers. The record is for this charge alone, which needn't be the stable one. The fault is polar: in r²SCAN an electron's potential energy steps by −0.018 eV across it, as the height rises towards the cation face. So a positive guest lies 0.018 eV higher anywhere above the fault, until free carriers screen the step. Its energies are shifted to count from the crystal on the other side, with the repeated cell's own field taken out. Every method takes r²SCAN's step, so they agree more than they otherwise would.", "method": "r²SCAN, with plane waves and PAW, in a fixed periodic cell of 192 sites, in which the faults lie 28 Å apart and the guest 15.0 Å from its images. The learned potential PET-MAD, which knows no charge, relaxed 24 starts, in the empty spheres and bonds near the fault and far from it. r²SCAN relaxed every atom from 18 starts, among them the potential's lowest forms, shaken and without symmetry. The plane waves faded out smoothly about a cutoff of 360 eV, with Gaussian smearing of 0.01 eV, and energies are taken to zero width. The k-mesh was 2×2×1, shifted off Γ. The DFT code's search for lower electronic states ran on each final structure, and included magnetic ones. HSE06 and PBEsol repeated the main sites as single points on r²SCAN's structures, at 300 and 300 eV. The structures were scaled by 0.992 for PBEsol, which brings the pure host to that functional's own volume. There is no spin–orbit coupling, and no vibration or temperature. Neighbours are listed out to 3.23 Å, or to 1.22 times the nearest one's distance if that is more.", "known_errors": "No segregation energy has been checked against a measurement. Wider or longer cells moved ten guests' energies by 0.003 eV (3%) on average, and at most by 0.019. A search with about three times the starts, and harder shakes, changed one of 32 cases drawn at random by over 0.01 eV: an interstitial H, by 0.08. None of those guests had a lone pair.", "segregation_energy_on_the_lowest_site_found_in_the_fault's_own_layers_eV": {"r2SCAN": -0.035, "HSE06": -0.032, "PBEsol": -0.022}, "agreement": "The methods agree on the sign. They span 0.013, or 44% of their mean size.", "sites": [{"height_ang": 1.56, "segregation_energy_eV": {"r2SCAN": -0.031}, "r2SCAN": {"neighbours_ang": "3 Zn at 2.852, 3 Te at 2.942, 3 Te at 3.185", "bader_charge_e": 0.9, "gap_on_a_mesh_that_misses_the_band_edges_eV": 2.36}}, {"height_ang": -1.97, "segregation_energy_eV": {"r2SCAN": -0.035, "HSE06": -0.032, "PBEsol": -0.022}, "r2SCAN": {"neighbours_ang": "3 Zn at 2.857, 3 Te at 2.933, 3 Te at 3.196", "bader_charge_e": 0.9, "gap_on_a_mesh_that_misses_the_band_edges_eV": 2.37}}, {"height_ang": 4.87, "segregation_energy_eV": {"r2SCAN": 0.007}, "r2SCAN": {"neighbours_ang": "3 Zn at 2.778, 1 Zn at 2.784, 6 Te at 3.048", "bader_charge_e": 0.89, "gap_on_a_mesh_that_misses_the_band_edges_eV": 2.38}}, {"height_ang": -4.87, "segregation_energy_eV": {"r2SCAN": 0.015}, "r2SCAN": {"neighbours_ang": "4 Te at 2.701, 3 Zn at 3.113, 3 Zn at 3.120", "bader_charge_e": 0.88, "gap_on_a_mesh_that_misses_the_band_edges_eV": 2.38}}, {"height_ang": -5.74, "segregation_energy_eV": {"r2SCAN": -0.004}, "r2SCAN": {"neighbours_ang": "4 Zn at 2.780, 3 Te at 3.042, 3 Te at 3.053", "bader_charge_e": 0.89, "gap_on_a_mesh_that_misses_the_band_edges_eV": 2.38}}, {"height_ang": -11.93, "segregation_energy_eV": {"r2SCAN": 0.022}, "r2SCAN": {"neighbours_ang": "4 Te at 2.701, 3 Zn at 3.112, 3 Zn at 3.118", "bader_charge_e": 0.88, "gap_on_a_mesh_that_misses_the_band_edges_eV": 2.35}}, {"height_ang": -12.81, "role": "the reference", "stands_at_eV": 0.0, "r2SCAN": {"neighbours_ang": "4 Zn at 2.779, 3 Te at 3.045, 3 Te at 3.051", "bader_charge_e": 0.89, "gap_on_a_mesh_that_misses_the_band_edges_eV": 2.34}}], "clean_fault_r2SCAN": {"energy_mJ_per_m2": 22.3, "expansion_along_the_normal_ang": 0.034, "volume_for_each_site_ang3": 28.61}, "perfect_crystal_r2SCAN": {"space_group": "F-43m (216)", "unstrained_cell_to_which_the_indices_refer": {"a_ang": 6.114, "b_ang": 6.114, "c_ang": 6.114, "alpha": 90.0, "beta": 90.0, "gamma": 90.0}, "bulk_modulus_at_fixed_shape_and_sites_GPa": 50, "unstrained_gap_eV": 1.8}, "structures_r2SCAN": {"about": "The atoms are those nearest the guest, in Å from it, with z along the fault's normal.", "cell_ang": [[12.97, -7.488, 0.0], [0.0, 14.977, 0.0], [0.0, 0.0, 28.275]], "at_a_height_of_-1.97_ang": ["Li 0.000 0.000 0.000", "Zn 0.000 -2.605 -1.174", "Zn 2.256 1.303 -1.174", "Zn -2.256 1.303 -1.174", "Te 0.000 -2.507 1.522", "Te 2.171 1.253 1.522", "Te -2.171 1.253 1.523", "Te 2.151 -1.242 -2.012", "Te -2.151 -1.242 -2.012", "Te 0.000 2.484 -2.011", "Zn 0.000 2.526 2.444", "Zn 2.187 -1.263 2.444", "Zn -2.188 -1.263 2.444"], "at_the_reference": ["Li 0.000 0.000 0.000", "Zn 0.000 0.000 2.779", "Zn -2.268 1.310 -0.930", "Zn 0.000 -2.619 -0.930", "Zn 2.268 1.309 -0.930", "Te 0.000 -2.489 1.755", "Te 2.155 1.245 1.755", "Te -2.156 1.245 1.755", "Te -2.154 -1.243 -1.768", "Te 0.000 2.487 -1.767", "Te 2.154 -1.243 -1.768"]}, "run_times": ["r²SCAN relaxation of the perfect crystal, in the DFT code (2 atoms): 9 s on 8 vCPUs (AMD EPYC).", "r²SCAN relaxation of a fault, with single points of it and of the perfect crystal, in the DFT code, 2 runs (16 to 28 atoms): 59 to 115 s each on 16 vCPUs (AMD EPYC).", "a search of a guest's sites and forms on the learned potential PET-MAD (192 atoms): 150 s on 16 vCPUs (Intel Xeon).", "r²SCAN runs of the wide cell without a guest, in the DFT code, 2 runs (192 atoms): 113 to 347 s each on 16 vCPUs (Intel Xeon).", "r²SCAN relaxation and single point of a guest at one site, in the DFT code, 18 runs (193 atoms): 513 to 2,110 s each on 16 vCPUs (AMD EPYC, Intel Xeon).", "HSE06 single points on r²SCAN's structures, in the DFT code (193 atoms): 1,532 s on 32 vCPUs (Intel Xeon).", "PBEsol search for the perfect crystal's volume, in the DFT code (2 atoms): 5 s on 8 vCPUs (AMD EPYC).", "PBEsol single points on r²SCAN's structures, in the DFT code, 2 runs (193 atoms): 191 to 212 s each on 16 vCPUs (AMD EPYC)."]}